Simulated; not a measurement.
{"series": "Ordered monolayers: R = butyl; bare rutile SnO₂(110); 4.66 molecules per nm²", "what_changes": "the head", "about": "These values are gathered from the members' own records, and the series may have further members that aren't given here. A pair of members is compared in the methods that have both. The methods disagree on it if two put it in opposite orders, each by more than any stated margin, and it's otherwise too close to tell if one is within that margin. Signs are counted likewise. A percentage is null where the mean size is within the margin. Agreement between methods doesn't show that they're right.", "quantities": [{"quantity": "the energy of the equation, per molecule, in eV", "methods_and_checks": ["Plane-wave PAW DFT in VASP 6.6.1, at 0 K with no vibrations. rev-vdW-DF2 relaxed the structures, and r²SCAN+rVV10, optB88-vdW and BEEF-vdW are single points on those. These calculations missed our marks against measured monolayers, as their changes of work function are off by 69 to 87%, mostly too negative, and their energies are unchecked. A second, harder search of 55 random layers found a packing over 0.1 eV lower for 3 of them, by up to 0.3 eV (16%). It moved their changes of work function, which depend strongly on the packing, by about 0.14 eV (12%) on average, and by up to 1.6 eV."], "members": [{"member": "R–COOH → RCOO* + H*", "note": "Not every molecule has a bond to the face, going by distances. Protons moved as it relaxed. In each cell the molecules have given 1 to the face, where by the equation they give 2. The values are of the relaxed structure.", "rev-vdW-DF2": -2.08, "r²SCAN+rVV10": -2.3, "optB88-vdW": -2.3, "BEEF-vdW": -1.76}, {"member": "R–NH₂ → RNH₂*", "note": "Not every molecule has a bond to the face, going by distances.", "rev-vdW-DF2": -1.54, "r²SCAN+rVV10": -1.66, "optB88-vdW": -1.73, "BEEF-vdW": -1.28}, {"member": "R–OH → RO* + H*", "note": "Protons moved as it relaxed. In each cell the molecules have given 1 to the face, where by the equation they give 2. The values are of the relaxed structure.", "rev-vdW-DF2": -1.69, "r²SCAN+rVV10": -1.91, "optB88-vdW": -1.88, "BEEF-vdW": -1.27}, {"member": "R–PO(OH)₂ → RPO₃H* + H*", "note": "Not every molecule has a bond to the face, going by distances. Protons moved as it relaxed. In each cell the molecules have given 1 to the face, where by the equation they give 2. The values are of the relaxed structure.", "rev-vdW-DF2": -2.82, "r²SCAN+rVV10": -3.15, "optB88-vdW": -3.08, "BEEF-vdW": -2.26}, {"member": "R–SH → RS* + H*", "note": "The layer closes the slab's gap, so electrons pass between the molecules and the slab. These functionals' gaps are too small, so the change of work function may be far off: for a thiol on SnO₂ that transfer made about 1 eV (40%) of it.", "rev-vdW-DF2": -1.57, "r²SCAN+rVV10": -1.74, "optB88-vdW": -1.73, "BEEF-vdW": -1.11}, {"member": "R–SO₃H → RSO₃* + H*", "note": "Not every molecule has a bond to the face, going by distances.", "rev-vdW-DF2": -2.33, "r²SCAN+rVV10": -2.64, "optB88-vdW": -2.59, "BEEF-vdW": -1.88}], "agreement": {"margin": 0.1, "all methods": {"on_each_member's_sign": {"agree": 6, "disagree": 0}, "on_each_pair's_order": {"agree": 13, "disagree": 0, "too_close_to_tell": 2}}, "r²SCAN+rVV10 against rev-vdW-DF2": {"on_each_member's_sign": {"agree": 6, "disagree": 0}, "on_each_pair's_order": {"agree": 14, "disagree": 0, "too_close_to_tell": 1}, "mean_difference": -0.228, "mean_absolute_difference_as_percent_of_the_mean_size": 11.4, "mean_absolute_difference_in_changes_between_members_as_percent_of_their_mean_size": 16.2}, "optB88-vdW against rev-vdW-DF2": {"on_each_member's_sign": {"agree": 6, "disagree": 0}, "on_each_pair's_order": {"agree": 14, "disagree": 0, "too_close_to_tell": 1}, "mean_difference": -0.213, "mean_absolute_difference_as_percent_of_the_mean_size": 10.6, "mean_absolute_difference_in_changes_between_members_as_percent_of_their_mean_size": 8.2}, "BEEF-vdW against rev-vdW-DF2": {"on_each_member's_sign": {"agree": 6, "disagree": 0}, "on_each_pair's_order": {"agree": 13, "disagree": 0, "too_close_to_tell": 2}, "mean_difference": 0.412, "mean_absolute_difference_as_percent_of_the_mean_size": 20.5, "mean_absolute_difference_in_changes_between_members_as_percent_of_their_mean_size": 21.5}}}, {"quantity": "the change of work function, in eV", "methods_and_checks": ["Plane-wave PAW DFT in VASP 6.6.1, at 0 K with no vibrations. rev-vdW-DF2 relaxed the structures, and r²SCAN+rVV10, optB88-vdW and BEEF-vdW are single points on those. These calculations missed our marks against measured monolayers, as their changes of work function are off by 69 to 87%, mostly too negative, and their energies are unchecked. A second, harder search of 55 random layers found a packing over 0.1 eV lower for 3 of them, by up to 0.3 eV (16%). It moved their changes of work function, which depend strongly on the packing, by about 0.14 eV (12%) on average, and by up to 1.6 eV."], "members": [{"member": "R–COOH → RCOO* + H*", "note": "Not every molecule has a bond to the face, going by distances. Protons moved as it relaxed. In each cell the molecules have given 1 to the face, where by the equation they give 2. The values are of the relaxed structure.", "rev-vdW-DF2": -2.12, "r²SCAN+rVV10": -2.19, "optB88-vdW": -2.12, "BEEF-vdW": -2.06}, {"member": "R–NH₂ → RNH₂*", "note": "Not every molecule has a bond to the face, going by distances.", "rev-vdW-DF2": -2.16, "r²SCAN+rVV10": -2.21, "optB88-vdW": -2.17, "BEEF-vdW": -2.14}, {"member": "R–OH → RO* + H*", "note": "Protons moved as it relaxed. In each cell the molecules have given 1 to the face, where by the equation they give 2. The values are of the relaxed structure.", "rev-vdW-DF2": -2.18, "r²SCAN+rVV10": -2.24, "optB88-vdW": -2.19, "BEEF-vdW": -2.14}, {"member": "R–PO(OH)₂ → RPO₃H* + H*", "note": "Not every molecule has a bond to the face, going by distances. Protons moved as it relaxed. In each cell the molecules have given 1 to the face, where by the equation they give 2. The values are of the relaxed structure.", "rev-vdW-DF2": -2.18, "r²SCAN+rVV10": -2.22, "optB88-vdW": -2.17, "BEEF-vdW": -2.1}, {"member": "R–SH → RS* + H*", "note": "The layer closes the slab's gap, so electrons pass between the molecules and the slab. These functionals' gaps are too small, so the change of work function may be far off: for a thiol on SnO₂ that transfer made about 1 eV (40%) of it.", "rev-vdW-DF2": -2.52, "r²SCAN+rVV10": -2.42, "optB88-vdW": -2.53, "BEEF-vdW": -2.37}, {"member": "R–SO₃H → RSO₃* + H*", "note": "Not every molecule has a bond to the face, going by distances.", "rev-vdW-DF2": -0.65, "r²SCAN+rVV10": -0.64, "optB88-vdW": -0.64, "BEEF-vdW": -0.54}], "agreement": {"margin": 0.3, "all methods": {"on_each_member's_sign": {"agree": 6, "disagree": 0}, "on_each_pair's_order": {"agree": 5, "disagree": 0, "too_close_to_tell": 10}}, "r²SCAN+rVV10 against rev-vdW-DF2": {"on_each_member's_sign": {"agree": 6, "disagree": 0}, "on_each_pair's_order": {"agree": 5, "disagree": 0, "too_close_to_tell": 10}, "mean_difference": -0.0183, "mean_absolute_difference_as_percent_of_the_mean_size": 2.8, "mean_absolute_difference_in_changes_between_members_as_percent_of_their_mean_size": 11.2}, "optB88-vdW against rev-vdW-DF2": {"on_each_member's_sign": {"agree": 6, "disagree": 0}, "on_each_pair's_order": {"agree": 9, "disagree": 0, "too_close_to_tell": 6}, "mean_difference": -0.00167, "mean_absolute_difference_as_percent_of_the_mean_size": 0.4, "mean_absolute_difference_in_changes_between_members_as_percent_of_their_mean_size": 1.8}, "BEEF-vdW against rev-vdW-DF2": {"on_each_member's_sign": {"agree": 6, "disagree": 0}, "on_each_pair's_order": {"agree": 6, "disagree": 0, "too_close_to_tell": 9}, "mean_difference": 0.0767, "mean_absolute_difference_as_percent_of_the_mean_size": 3.9, "mean_absolute_difference_in_changes_between_members_as_percent_of_their_mean_size": 9.2}}}]}